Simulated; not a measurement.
{"series": "Adsorption of the compounds SiX4 on GaN(0001), with NH₂ on three in four of the top Ga atoms and NH₃ on the rest, beyond DFT", "what_changes": "the ligands", "about": "These values are gathered from the members' own records, and the series may have further members that aren't given here. A pair of members is compared in the methods that have both. The methods disagree on it if two put it in opposite orders, each by more than any stated margin, and it's otherwise too close to tell if one is within that margin. Signs are counted likewise. A percentage is null where the mean size is within the margin. Agreement between methods doesn't show that they're right.", "quantities": [{"quantity": "adsorption energy, in eV", "methods_and_checks": ["Plane-wave PAW DFT, with one adsorbate in a periodic slab's cell. A learned potential proposed the poses, r²SCAN+rVV10 relaxed the best, and the other functionals took its lowest structure, which they relaxed again on metals and left as it was elsewhere, so another form may be lower in them. Each value is for the lowest structure found in which the adsorbate stays whole, counted from the clean slab and the free adsorbate, and is negative for binding. A member that reacted in every start, or in effect in its lowest structure, is missing. Reactions weren't searched for and no barrier was calculated, so a member with no remark on a lower product may be only metastable too. Members can also differ in their cell, as each one's coverage shows, and unlike surfaces in their slab's thickness and in how fully they're ended. The methods beyond DFT are single points on r²SCAN+rVV10's structures. The RPA takes the whole slab and PBEsol's orbitals, and rSE adds renormalised single excitations. A CCSD(T)-corrected value is RPA+rSE's on the slab, or failing that r²SCAN+rVV10's, plus CCSD(T)'s difference from it on a capped cluster."], "members": [{"member": "SiH4", "note": "1.0 per nm²; no bond to the surface; in r²SCAN+rVV10 its class is unchecked against measurements; in RPA+rSE its class is unchecked against measurements", "RPA+rSE": -0.2, "RPA": -0.14, "r²SCAN+rVV10": -0.23, "rev-vdW-DF2": -0.19, "RPBE-D3": -0.21, "HSE06-D3": -0.26, "ωB97M-V": -0.25}, {"member": "SiCl4", "note": "1.0 per nm²; no bond to the surface; the search also met a lower product of a reaction, at -1.59 eV in r²SCAN+rVV10; in r²SCAN+rVV10 its class is unchecked against measurements; in RPA+rSE its class is unchecked against measurements", "RPA+rSE": -0.36, "RPA": -0.28, "r²SCAN+rVV10": -0.41, "rev-vdW-DF2": -0.34, "RPBE-D3": -0.37, "HSE06-D3": -0.47, "ωB97M-V": -0.45}], "agreement": {"margin": 0.05, "all methods": {"on_each_member's_sign": {"agree": 2, "disagree": 0}, "on_each_pair's_order": {"agree": 1, "disagree": 0}}, "RPA against RPA+rSE": {"on_each_member's_sign": {"agree": 2, "disagree": 0}, "on_each_pair's_order": {"agree": 1, "disagree": 0}, "mean_difference": 0.07, "mean_absolute_difference_as_percent_of_the_mean_size": 25.0, "mean_absolute_difference_in_changes_between_members_as_percent_of_their_mean_size": 12.5}, "r²SCAN+rVV10 against RPA+rSE": {"on_each_member's_sign": {"agree": 2, "disagree": 0}, "on_each_pair's_order": {"agree": 1, "disagree": 0}, "mean_difference": -0.04, "mean_absolute_difference_as_percent_of_the_mean_size": 14.3, "mean_absolute_difference_in_changes_between_members_as_percent_of_their_mean_size": 12.5}, "rev-vdW-DF2 against RPA+rSE": {"on_each_member's_sign": {"agree": 2, "disagree": 0}, "on_each_pair's_order": {"agree": 1, "disagree": 0}, "mean_difference": 0.015, "mean_absolute_difference_as_percent_of_the_mean_size": 5.4, "mean_absolute_difference_in_changes_between_members_as_percent_of_their_mean_size": 6.2}, "RPBE-D3 against RPA+rSE": {"on_each_member's_sign": {"agree": 2, "disagree": 0}, "on_each_pair's_order": {"agree": 1, "disagree": 0}, "mean_difference": -0.01, "mean_absolute_difference_as_percent_of_the_mean_size": 3.6, "mean_absolute_difference_in_changes_between_members_as_percent_of_their_mean_size": 0.0}, "HSE06-D3 against RPA+rSE": {"on_each_member's_sign": {"agree": 2, "disagree": 0}, "on_each_pair's_order": {"agree": 1, "disagree": 0}, "mean_difference": -0.085, "mean_absolute_difference_as_percent_of_the_mean_size": 30.4, "mean_absolute_difference_in_changes_between_members_as_percent_of_their_mean_size": 31.2}, "ωB97M-V against RPA+rSE": {"on_each_member's_sign": {"agree": 2, "disagree": 0}, "on_each_pair's_order": {"agree": 1, "disagree": 0}, "mean_difference": -0.07, "mean_absolute_difference_as_percent_of_the_mean_size": 25.0, "mean_absolute_difference_in_changes_between_members_as_percent_of_their_mean_size": 25.0}}}]}